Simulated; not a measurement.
{"reaction": "SnCl2 + GeH3 → SnCl + GeH3Cl", "what": "Abstraction in the gas: GeH3 takes Cl from Sn.", "about": "One reaction of two uncharged molecules in the gas. The first is a precursor for atomic layer or chemical vapour deposition, a fragment of one or the product of its earlier exchanges, and the other a co-reactant, etchant, by-product or radical that it may meet. Such reactions run where doses overlap, and are only analogues of those on a surface. The reaction was listed by rule, so the same pair may react faster in another way, and its molecules may never have been made. Each is taken as a monomer, though some, such as BH3 and many of Al's, dimerise. Formulas show which atoms are joined, and no multiple bonds.", "method": {"program": "PySCF 2.15.1, in Gaussian basis sets with density fitting. Elements beyond Kr have scalar-relativistic core potentials, and lighter ones no relativity.", "search": "The learned potential OrbMol-v2 searched each molecule's shapes, conformers and spins. It sought the path from random guesses with the bonds half made, and by drawing the free molecules together, and followed each saddle down on both sides. Isomers of one complex are taken to interconvert freely.", "structures": "The lowest few forms of each molecule and the lowest path's saddles were relaxed in ωB97X-D3(BJ), in def2-TZVP with def2-SVP on C and H. So were that path's intermediates, and the reactants' complex and the deepest one where the potential binds them by over 34 kJ/mol, in one whole spin. That functional also gave the harmonic vibrations (by finite differences), the dipoles, the Mayer bond orders and the Hirshfeld charges, whose free atoms are spherical, spin-restricted Hartree–Fock ones.", "energies": "Single points on those structures in def2-TZVPD, with no counterpoise correction. ωB97M-V is the main method, and each molecule has the spin that is lowest in it. Open shells are unrestricted, and so is a singlet saddle, pair's complex or molecule with a partly filled d shell, where ωB97X-D3(BJ) finds that lower. Those states were tested for stability only in that functional, from which the others start. The d⁰ molecules of Cr, Ru and Os were tested too, unless a doubt says otherwise, but are taken as open shells only where all four functionals prefer that by 8 kJ/mol or more, since exact exchange favours it. Other singlet molecules are restricted and untested. r²SCAN has no exact exchange, and usually puts barriers too low. Spin–orbit coupling is left out, but for the levels of free O, OH and halogen atoms, which are from separate first-order PBE0 runs in our DFT code.", "CCSD(T)": "On restricted Hartree–Fock orbitals with a frozen core, in def2-TZVPP, plus MP2's change on going to def2-QZVPP. It isn't extrapolated to a complete basis. Transition metals' outer s and p shells, and the d shells of Ga to Br and In to I, are correlated in these valence bases with no counterpoise correction, which overbinds their saddles and complexes (by up to 26 kJ/mol, or 39%, in a few tests in MP2).", "thermal_terms": "Ideal gases at 1 bar, of rigid rotors with unscaled harmonic vibrations, each in one conformer. The entropy of modes under about 100 cm⁻¹ is damped by Grimme's formula. All the methods share these terms.", "rates": "Transition-state theory from the free reactants over each saddle, with Eckart's tunnelling. That is in series with their meeting, as hard spheres 5 Å across, and with the products' parting, by detailed balance with such a meeting (or for a single product, with its falling apart at kT/h). They're forward rates, in the limit of high pressure, with any complex in a steady state. An error of 10 kJ/mol changes one eightfold at 300 °C. The shared entropies' error can be tenfold too, and isn't in the spread."}, "known_errors": ["Against measurements on small molecules, ωB97M-V missed three of our five marks. Its reaction enthalpies are off by 7 kJ/mol on average (8%) in 27 cases with no transition metal, which passed, and by 20 (24%) in 14 with one, which missed. Its 16 rates of abstraction are off threefold on average, which passed. Its 12 other rates are off twentyfold, and their changes between like cases by 106%, which missed. The worst are its only two of transition metals: Ti(NMe2)4 with NH3 is ten million times too slow, for no known reason, and Fe(CO)4 with H2, which changes spin, 20,000 times too fast. Its 20 activation energies are off by 7 kJ/mol (42%), which missed. In that order CCSD(T), which lacks that Ti case, is off by 6%, 16%, elevenfold, eightfold and 21%. Four more cases have no calculated rate. Nearly all the rates are of silanes and germanes, and none is of Mo, W, Ru, Rh or Ir, nor of an exchange between centres, a silylation, an addition to an oxo or a transfer of O.", "In 47 random cases with a rate, most of them small, a separate search from other random starts gave one over ten times higher in 1 (2%), by 300,000 times, and over ten times lower in 2.", "DFT refines only the potential's lowest saddle for a stage, unless that fails. "], "molecules": {"SnCl2": {"spin": "singlet", "reacting_bonds": ["Sn–Cl 2.35 Å, order 1.01"], "charges_e": ["Sn +0.49"], "dipole_D": 3.31, "symmetry_number": 2}, "GeH3": {"spin": "doublet", "dipole_D": 0.02, "symmetry_number": 3}, "SnCl": {"spin": "doublet", "charges_e": ["Sn +0.26"], "dipole_D": 2.7, "symmetry_number": 1}, "GeH3Cl": {"spin": "singlet", "reacting_bonds": ["Ge–Cl 2.15 Å, order 1.01"], "charges_e": ["Ge +0.33"], "dipole_D": 2.04, "symmetry_number": 3}}, "reaction_enthalpy_at_298_K_kJ_mol": {"ωB97M-V": -12.0, "PW6B95-D3(BJ)": -6.4, "PBE0-D3(BJ)": -7.7, "r²SCAN-D4": 0.0, "CCSD(T)": -10.1, "range": "12.0 kJ/mol, of values near zero", "signs": "too near zero to tell"}, "of_which_zero_point_kJ_mol": 9.0, "reaction_entropy_at_298_K_J_mol_K": -17.3, "ωB97M-V_reaction_free_energy_at_1_bar_kJ_mol": {"100 °C": -5.6, "200 °C": -3.9, "300 °C": -2.2, "400 °C": -0.5}, "paths": [{"whole_spin": "doublet", "tries": 312, "path": "The lowest found. A lower one may exist.", "stages": [{"saddle_between": "the reactants' complex and the products' complex, by descents in DFT", "imaginary_mode_cm-1": "202i", "enthalpy_over_the_free_reactants_at_298_K_kJ_mol": {"ωB97M-V": -6.6, "PW6B95-D3(BJ)": -16.8, "PBE0-D3(BJ)": -20.4, "r²SCAN-D4": -17.7, "CCSD(T)": -5.4, "range": "15.0 kJ/mol, 112% of their mean size", "signs": "agree"}, "of_which_zero_point_kJ_mol": 7.9, "entropy_at_298_K_J_mol_K": -147.7, "parting": ["Sn–Cl 2.62 Å, order 0.51"], "forming": ["Ge–Cl 2.39 Å, order 0.58"], "other_bonds_between_the_two": ["Sn–Ge 2.95 Å, order 0.49"], "charge_on_the_first_reactants_atoms_e": -0.13, "spin_on_them": 0.71, "structure_Å": "Sn 0.00 0.00 0.00; Cl 0.26 2.06 1.61; Cl 2.07 -0.95 0.66; Ge 1.23 2.63 -0.50; H 1.78 3.90 0.16; H 2.42 1.84 -1.07; H 0.15 3.03 -1.52"}], "lowest_complexes_found": [{"what": "the reactants' complex", "enthalpy_over_the_free_reactants_at_298_K_kJ_mol": {"ωB97M-V": -75.9, "PW6B95-D3(BJ)": -75.2, "PBE0-D3(BJ)": -85.2, "r²SCAN-D4": -82.3, "range": "10.0 kJ/mol, 13% of their mean size", "signs": "agree"}, "entropy_at_298_K_J_mol_K": -140.2, "parting": ["Sn–Cl 2.34 Å, order 0.98"], "forming": ["Ge–Cl 3.94 Å, order 0.03"], "other_bonds_between_the_two": ["Sn–Ge 2.62 Å, order 0.85"], "charge_on_the_first_reactants_atoms_e": -0.09, "spin_on_them": 0.75}]}], "rates": {"°C": [100, 200, 300, 400], "log10_rate_constant_cm3_per_molecule_and_s": {"ωB97M-V": [-13.3, -13.3, -13.3, -13.3], "PW6B95-D3(BJ)": [-11.8, -12.2, -12.4, -12.5], "PBE0-D3(BJ)": [-11.3, -11.8, -12.1, -12.3], "r²SCAN-D4": [-11.7, -12.1, -12.3, -12.5], "CCSD(T)": [-13.4, -13.5, -13.4, -13.4], "range": [2.1, 1.7, 1.3, 1.1]}, "ωB97M-V_log10_chance_per_collision": [-3.7, -3.8, -3.9, -3.9], "ωB97M-V_limited_at_300_°C_by": "a saddle", "ωB97M-V_tunnelling_factor_at_the_highest_saddle": [1.0, 1.0, 1.0, 1.0]}, "doubts": ["Some of these results are doubtful; see the notes after them."], "notes_on_the_results": {"doubts": ["Its highest saddle lies below the free reactants in electronic energy, where transition-state theory overstates the rate. No barrier was sought on the way into the complex before it."]}, "run_times": ["search over shapes, conformers and spins, with the learned potential OrbMol-v2, 4 runs (2 to 5 atoms): 9 to 12 s each on 4 vCPUs (AMD EPYC, Intel Xeon).", "ωB97X-D3(BJ) relaxations and vibrations, and single points in four functionals, in PySCF, 4 runs (2 to 5 atoms): 32 to 82 s each on 4 vCPUs (AMD EPYC).", "search for a reaction's path, with the learned potential OrbMol-v2, 2 runs (7 atoms): 137 to 321 s each on 16 vCPUs (AMD EPYC).", "ωB97X-D3(BJ) saddle search and vibrations, and single points in four functionals, in PySCF (7 atoms): 1,959 s on 8 vCPUs (AMD EPYC).", "ωB97X-D3(BJ) relaxation of a complex, its vibrations, and single points in four functionals, in PySCF (7 atoms): 305 s on 8 vCPUs (AMD EPYC).", "CCSD(T) in a triple-zeta basis, and MP2 in that and a quadruple-zeta one, in PySCF (7 atoms): 1,815 s on 16 vCPUs (AMD EPYC).", "CCSD(T) in a triple-zeta basis, and MP2 in that and a quadruple-zeta one, in PySCF, 4 runs (2 to 5 atoms): 41 to 65 s each on 4 vCPUs (AMD EPYC)."]}